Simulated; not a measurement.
{"reaction": "HfCl4 + HN(CH3)2 → Hf(N(CH3)2)Cl3 + HCl", "what": "Protolysis in the gas: the N(CH3)2 of HN(CH3)2 takes the place of Cl on Hf, and that leaves with its H.", "about": "One reaction of two uncharged molecules in the gas. The first is a precursor for atomic layer or chemical vapour deposition, a fragment of one or the product of its earlier exchanges, and the other a co-reactant, etchant, by-product or radical that it may meet. Such reactions run where doses overlap, and are only analogues of those on a surface. The reaction was listed by rule, so the same pair may react faster in another way, and its molecules may never have been made. Each is taken as a monomer, though some, such as BH3 and many of Al's, dimerise. Formulas show which atoms are joined, and no multiple bonds.", "method": {"program": "PySCF 2.15.1, in Gaussian basis sets with density fitting. Elements beyond Kr have scalar-relativistic core potentials, and lighter ones no relativity.", "search": "The learned potential OrbMol-v2 searched each molecule's shapes, conformers and spins. It sought the path from random guesses with the bonds half made, and by drawing the free molecules together, and followed each saddle down on both sides. Isomers of one complex are taken to interconvert freely.", "structures": "The lowest few forms of each molecule and the lowest path's saddles were relaxed in ωB97X-D3(BJ), in def2-TZVP with def2-SVP on C and H. So were that path's intermediates, and the reactants' complex and the deepest one where the potential binds them by over 34 kJ/mol, in one whole spin. That functional also gave the harmonic vibrations (by finite differences), the dipoles, the Mayer bond orders and the Hirshfeld charges, whose free atoms are spherical, spin-restricted Hartree–Fock ones.", "energies": "Single points on those structures in def2-TZVPD, with no counterpoise correction. ωB97M-V is the main method, and each molecule has the spin that is lowest in it. Open shells are unrestricted, and so is a singlet saddle, pair's complex or molecule with a partly filled d shell, where ωB97X-D3(BJ) finds that lower. Those states were tested for stability only in that functional, from which the others start. The d⁰ molecules of Cr, Ru and Os were tested too, unless a doubt says otherwise, but are taken as open shells only where all four functionals prefer that by 8 kJ/mol or more, since exact exchange favours it. Other singlet molecules are restricted and untested. r²SCAN has no exact exchange, and usually puts barriers too low. Spin–orbit coupling is left out, but for the levels of free O, OH and halogen atoms, which are from separate first-order PBE0 runs in our DFT code.", "CCSD(T)": "On restricted Hartree–Fock orbitals with a frozen core, in def2-TZVPP, plus MP2's change on going to def2-QZVPP. It isn't extrapolated to a complete basis. Transition metals' outer s and p shells, and the d shells of Ga to Br and In to I, are correlated in these valence bases with no counterpoise correction, which overbinds their saddles and complexes (by up to 26 kJ/mol, or 39%, in a few tests in MP2).", "thermal_terms": "Ideal gases at 1 bar, of rigid rotors with unscaled harmonic vibrations, each in one conformer. The entropy of modes under about 100 cm⁻¹ is damped by Grimme's formula. All the methods share these terms.", "rates": "Transition-state theory from the free reactants over each saddle, with Eckart's tunnelling. That is in series with their meeting, as hard spheres 5 Å across, and with the products' parting, by detailed balance with such a meeting (or for a single product, with its falling apart at kT/h). They're forward rates, in the limit of high pressure, with any complex in a steady state. An error of 10 kJ/mol changes one eightfold at 300 °C. The shared entropies' error can be tenfold too, and isn't in the spread."}, "known_errors": ["Against measurements on small molecules, ωB97M-V missed three of our five marks. Its reaction enthalpies are off by 7 kJ/mol on average (8%) in 27 cases with no transition metal, which passed, and by 20 (24%) in 14 with one, which missed. Its 16 rates of abstraction are off threefold on average, which passed. Its 12 other rates are off twentyfold, and their changes between like cases by 106%, which missed. The worst are its only two of transition metals: Ti(NMe2)4 with NH3 is ten million times too slow, for no known reason, and Fe(CO)4 with H2, which changes spin, 20,000 times too fast. Its 20 activation energies are off by 7 kJ/mol (42%), which missed. In that order CCSD(T), which lacks that Ti case, is off by 6%, 16%, elevenfold, eightfold and 21%. Four more cases have no calculated rate. Nearly all the rates are of silanes and germanes, and none is of Mo, W, Ru, Rh or Ir, nor of an exchange between centres, a silylation, an addition to an oxo or a transfer of O.", "In 47 random cases with a rate, most of them small, a separate search from other random starts gave one over ten times higher in 1 (2%), by 300,000 times, and over ten times lower in 2.", "DFT refines only the potential's lowest saddle for a stage, unless that fails. "], "molecules": {"HfCl4": {"spin": "singlet", "reacting_bonds": ["Hf–Cl 2.31 Å, order 1.17"], "charges_e": ["Hf +0.66"], "dipole_D": 0.0, "symmetry_number": 12}, "HN(CH3)2": {"spin": "singlet", "reacting_bonds": ["H–N 1.01 Å, order 0.98"], "dipole_D": 1.07, "symmetry_number": 1}, "Hf(N(CH3)2)Cl3": {"spin": "singlet", "reacting_bonds": ["Hf–N 1.98 Å, order 1.20"], "charges_e": ["Hf +0.66"], "dipole_D": 3.46, "symmetry_number": 1}, "HCl": {"spin": "singlet", "reacting_bonds": ["H–Cl 1.28 Å, order 0.99"], "dipole_D": 1.26, "symmetry_number": 1}}, "reaction_enthalpy_at_298_K_kJ_mol": {"ωB97M-V": 62.4, "PW6B95-D3(BJ)": 64.1, "PBE0-D3(BJ)": 63.0, "r²SCAN-D4": 64.2, "CCSD(T)": 56.7, "range": "7.5 kJ/mol, 12% of their mean size", "signs": "agree"}, "of_which_zero_point_kJ_mol": -13.5, "reaction_entropy_at_298_K_J_mol_K": -4.7, "ωB97M-V_reaction_free_energy_at_1_bar_kJ_mol": {"100 °C": 64.6, "200 °C": 65.5, "300 °C": 66.2, "400 °C": 66.9}, "paths": [{"whole_spin": "singlet", "tries": 192, "path": "The lowest found. A lower one may exist.", "stages": [{"saddle_between": "the reactants' complex and the products' complex, by descents in DFT", "imaginary_mode_cm-1": "33i", "enthalpy_over_the_free_reactants_at_298_K_kJ_mol": {"ωB97M-V": 54.9, "PW6B95-D3(BJ)": 57.0, "PBE0-D3(BJ)": 51.7, "r²SCAN-D4": 52.3, "CCSD(T)": 50.5, "range": "6.5 kJ/mol, 12% of their mean size", "signs": "agree"}, "of_which_zero_point_kJ_mol": -8.9, "entropy_at_298_K_J_mol_K": -144.2, "parting": ["Hf–Cl 3.41 Å, order 0.15", "H–N 1.96 Å, order 0.04"], "forming": ["Hf–N 2.01 Å, order 1.07", "H–Cl 1.31 Å, order 0.90"], "charge_on_the_first_reactants_atoms_e": -0.07, "structure_Å": "Hf 0.00 0.00 0.00; Cl -3.41 0.10 0.10; Cl -0.36 2.30 0.12; Cl -0.51 -1.31 1.87; Cl 2.27 -0.33 -0.41; C -1.33 -0.08 -2.83; H -0.59 -0.17 -3.65; H -1.49 0.99 -2.62; H -2.29 -0.49 -3.20; N -0.88 -0.77 -1.63; H -2.59 -0.52 -0.70; C -0.65 -2.20 -1.83; H -0.24 -2.65 -0.91; H -1.59 -2.73 -2.06; H 0.07 -2.38 -2.64"}], "lowest_complexes_found": [{"what": "the reactants' complex", "enthalpy_over_the_free_reactants_at_298_K_kJ_mol": {"ωB97M-V": -112.5, "PW6B95-D3(BJ)": -105.5, "PBE0-D3(BJ)": -106.6, "r²SCAN-D4": -104.4, "range": "8.1 kJ/mol, 8% of their mean size", "signs": "agree"}, "entropy_at_298_K_J_mol_K": -161.9, "parting": ["Hf–Cl 2.35 Å, order 1.06", "H–N 1.02 Å, order 0.94"], "forming": ["Hf–N 2.41 Å, order 0.39", "H–Cl 3.05 Å, order 0.00"], "charge_on_the_first_reactants_atoms_e": -0.23}]}], "rates": {"°C": [100, 200, 300, 400], "log10_rate_constant_cm3_per_molecule_and_s": {"ωB97M-V": [-21.8, -20.0, -18.9, -18.1], "PW6B95-D3(BJ)": [-22.0, -20.3, -19.1, -18.2], "PBE0-D3(BJ)": [-21.3, -19.7, -18.6, -17.8], "r²SCAN-D4": [-21.4, -19.7, -18.6, -17.8], "CCSD(T)": [-21.1, -19.5, -18.5, -17.7], "range": [0.9, 0.8, 0.6, 0.5]}, "ωB97M-V_log10_chance_per_collision": [-12.3, -10.6, -9.5, -8.7], "ωB97M-V_limited_at_300_°C_by": "a saddle", "ωB97M-V_tunnelling_factor_at_the_highest_saddle": [1.0, 1.0, 1.0, 1.0]}, "run_times": ["search over shapes, conformers and spins, with the learned potential OrbMol-v2, 4 runs (2 to 13 atoms): 10 to 25 s each on 4 vCPUs (AMD EPYC).", "ωB97X-D3(BJ) relaxations and vibrations, and single points in four functionals, in PySCF, 2 runs (5 to 13 atoms): 181 to 682 s each on 8 vCPUs (AMD EPYC).", "ωB97X-D3(BJ) relaxations and vibrations, and single points in four functionals, in PySCF, 2 runs (2 to 10 atoms): 8 to 95 s each on 4 vCPUs (AMD EPYC).", "search for a reaction's path, with the learned potential OrbMol-v2, 2 runs (15 atoms): 252 to 581 s each on 16 vCPUs (AMD EPYC, Intel Xeon).", "ωB97X-D3(BJ) saddle search and vibrations, and single points in four functionals, in PySCF (15 atoms): 3,894 s on 8 vCPUs (AMD EPYC).", "ωB97X-D3(BJ) relaxation of a complex, its vibrations, and single points in four functionals, in PySCF (15 atoms): 971 s on 8 vCPUs (AMD EPYC).", "CCSD(T) in a triple-zeta basis, and MP2 in that and a quadruple-zeta one, in PySCF (15 atoms): 3,719 s on 32 vCPUs (AMD EPYC).", "CCSD(T) in a triple-zeta basis, and MP2 in that and a quadruple-zeta one, in PySCF (5 atoms): 256 s on 8 vCPUs (AMD EPYC).", "CCSD(T) in a triple-zeta basis, and MP2 in that and a quadruple-zeta one, in PySCF, 2 runs (2 to 10 atoms): 4 to 91 s each on 4 vCPUs (AMD EPYC).", "CCSD(T) in a triple-zeta basis, and MP2 in that and a quadruple-zeta one, in PySCF (13 atoms): 1,802 s on 16 vCPUs (AMD EPYC)."]}